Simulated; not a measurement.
{"series": "Adsorption of the C2 hydrocarbons on hydroxylated monoclinic ZrO₂(-111), with 4.5 bridging OH per nm²", "what_changes": "the order of the C–C bond", "about": "These values are gathered from the members' own records, and the series may have further members that aren't given here. A pair of members is compared in the methods that have both. The methods disagree on it if two put it in opposite orders, each by more than any stated margin, and it's otherwise too close to tell if one is within that margin. Signs are counted likewise. A percentage is null where the mean size is within the margin. Agreement between methods doesn't show that they're right.", "quantities": [{"quantity": "adsorption energy, in eV", "methods_and_checks": ["Plane-wave PAW DFT, with one adsorbate in a periodic slab's cell. A learned potential proposed the poses, r²SCAN+rVV10 relaxed the best, and the other functionals took its lowest structure, which they relaxed again on metals and left as it was elsewhere, so another form may be lower in them. Each value is for the lowest structure found in which the adsorbate stays whole, counted from the clean slab and the free adsorbate, and is negative for binding. A member that reacted in every start, or in effect in its lowest structure, is missing. Reactions weren't searched for and no barrier was calculated, so a member with no remark on a lower product may be only metastable too. Members can also differ in their cell, as each one's coverage shows, and unlike surfaces in their slab's thickness and in how fully they're ended."], "members": [{"member": "C2H6", "note": "0.8 per nm²; H partly bonded to the surface's Zr at 2.69 Å; its class is unchecked against measurements", "r²SCAN+rVV10": -0.38, "rev-vdW-DF2": -0.29, "RPBE-D3": -0.35, "HSE06-D3": -0.43, "ωB97M-V": -0.41}, {"member": "C2H4", "note": "0.8 per nm²; C partly bonded to the surface's Zr at 3.00 Å; its class is unchecked against measurements", "r²SCAN+rVV10": -0.56, "rev-vdW-DF2": -0.45, "RPBE-D3": -0.5, "HSE06-D3": -0.62, "ωB97M-V": -0.6}, {"member": "C2H2", "note": "0.8 per nm²; C bonded to the surface's Zr at 2.33 Å, with 1 Zr–O bond of the slab opened; its class is unchecked against measurements", "r²SCAN+rVV10": -0.65, "rev-vdW-DF2": -0.52, "RPBE-D3": -0.42, "HSE06-D3": -0.85, "ωB97M-V": -0.52}], "agreement": {"margin": 0.05, "all methods": {"on_each_member's_sign": {"agree": 3, "disagree": 0}, "on_each_pair's_order": {"agree": 2, "disagree": 1}}, "rev-vdW-DF2 against r²SCAN+rVV10": {"on_each_member's_sign": {"agree": 3, "disagree": 0}, "on_each_pair's_order": {"agree": 3, "disagree": 0}, "mean_difference": 0.11, "mean_absolute_difference_as_percent_of_the_mean_size": 20.8, "mean_absolute_difference_in_changes_between_members_as_percent_of_their_mean_size": 14.8}, "RPBE-D3 against r²SCAN+rVV10": {"on_each_member's_sign": {"agree": 3, "disagree": 0}, "on_each_pair's_order": {"agree": 2, "disagree": 1}, "mean_difference": 0.107, "mean_absolute_difference_as_percent_of_the_mean_size": 20.1, "mean_absolute_difference_in_changes_between_members_as_percent_of_their_mean_size": 74.1}, "HSE06-D3 against r²SCAN+rVV10": {"on_each_member's_sign": {"agree": 3, "disagree": 0}, "on_each_pair's_order": {"agree": 3, "disagree": 0}, "mean_difference": -0.103, "mean_absolute_difference_as_percent_of_the_mean_size": 19.5, "mean_absolute_difference_in_changes_between_members_as_percent_of_their_mean_size": 55.6}, "ωB97M-V against r²SCAN+rVV10": {"on_each_member's_sign": {"agree": 3, "disagree": 0}, "on_each_pair's_order": {"agree": 2, "disagree": 1}, "mean_difference": 0.02, "mean_absolute_difference_as_percent_of_the_mean_size": 12.6, "mean_absolute_difference_in_changes_between_members_as_percent_of_their_mean_size": 63.0}}}]}